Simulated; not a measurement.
{"formula": "LaMgRhIn3", "space_group": "Pmma", "property": "orbital make-up of the electronic states", "method": {"name": "r²SCAN, with Löwdin's projections of the states", "program": "our DFT code", "known_error": "In our tests on 61 crystals, our DFT code and VASP agreed within 0.05 eV on a centre and 1 point on a share nine times in ten, but another choice of orbitals often changes a share by 10 to 60% of itself, and typically moves a centre by 0.1 eV, or by 0.3 for an early metal's d and 0.7 for a metal's p."}, "notes": ["Our DFT code projects the states on free atoms' orbitals, made orthogonal by Löwdin's method, and our own script averages over energy, so counts and shares are approximate.", "A shell's centre is the mean energy of the middle 80% of its filled states, over all its element's atoms, and its marks are the means around their 10% and 90% points. Its count includes its share of the bonds, so a formally empty shell has one too.", "Energies are from the Fermi level, and states are counted down to −12 eV, or −17 for La 5d, In 5s and In 5p. A shell may have gaps between its marks, so its centre is a mean and needn't be a level. Weight in a distant band can pull a mark far out, and the centre too.", "Densities of states are of both spins, and are converged to about 5%, except beside narrow peaks and in dips. Those at the Fermi level are averaged over about 0.1 eV, so beside a steep edge they take in its tail.", "The rest of the states lies in shells that aren't named, such as most elements' outer s, or in no orbital, as between the atoms. Most metals' empty p shells aren't projected on, so their neighbours' counts and shares take in part of that weight.", "The d shell of La is wide enough to take in part of the neighbours' states, so its weight in the filled states and at the Fermi level can be too high.", "The f shell of La is empty in the free atom, so its count is mixed in from other states, and its weight in the filled states and at the Fermi level depends much on the projection.", "These states are calculated without spin–orbit coupling, which would split In 5p."], "values": {"filled_shells": {"La 5d": {"electrons_per_atom": 2.2, "centre_eV": -2.09, "lower_mark_eV": -5.6, "upper_mark_eV": -0.3}, "La 4f": {"electrons_per_atom": 0.2, "centre_eV": -1.25, "lower_mark_eV": -3.4, "upper_mark_eV": -0.2}, "Rh 4d": {"electrons_per_atom": 8.5, "centre_eV": -2.23, "lower_mark_eV": -3.5, "upper_mark_eV": -1.1}, "In 5s": {"electrons_per_atom": 1.1, "centre_eV": -5.68, "lower_mark_eV": -8.1, "upper_mark_eV": -2.4}, "In 5p": {"electrons_per_atom": 2.3, "centre_eV": -2.54, "lower_mark_eV": -6.3, "upper_mark_eV": -0.4}}, "states_at_the_fermi_level_per_eV_per_atom": 0.41, "mean_states_per_eV_per_atom_in_ranges_from_the_fermi_level": {"−1.5 to 0 eV": 0.59, "−0.3 to 0 eV": 0.55, "0 to 0.3 eV": 0.28, "0 to 1.5 eV": 0.4}, "shares_at_the_fermi_level_percent": {"In 5p": 46, "La 5d": 26, "Rh 4d": 14, "La 4f": 3, "In 5s": 3, "the rest": 8}, "states_at_the_fermi_level_per_eV_per_atom_of_its_element": {"La 5d": 0.64, "La 4f": 0.079, "Rh 4d": 0.36, "In 5s": 0.023, "In 5p": 0.38}}, "structure": {"cell": {"a": 8.363, "b": 4.401, "c": 7.446}, "sites": [["La", "2e", 0.25, 0, 0.3962], ["Mg", "2a", 0, 0, 0], ["Rh", "2e", 0.25, 0, 0.7934], ["In", "2f", 0.25, 0.5, 0.0518], ["In", "4j", 0.0583, 0.5, 0.6974]], "relaxed_in": "r²SCAN", "starting_structure": "a guess, made by putting other elements into another crystal's structure, and relaxing or resizing it with learned potentials"}, "ground_state": {"method": "r²SCAN", "program": "our DFT code", "energy_above_hull_meV_per_atom": 0, "magnetic_order": "none"}, "notes_on_the_results": {"notes": ["Within 1.5 eV of the Fermi level the density of states, per eV and atom and averaged over about 0.1 eV, is highest (0.81) at +1.15 eV. Within 1.5 eV of the Fermi level it is lowest (0.12) at +0.70 eV."]}, "run_times": {"this_property": ["Our DFT code, r²SCAN single point with density of states (12 atoms, 200 k-points, 1,080-point k-mesh for the density of states): 51 s on 16 vCPUs (Intel Xeon)."]}}